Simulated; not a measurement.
{"series": "Ordered monolayers: R–PO(OH)₂ → RPO₃H* + H*; bare α-Al₂O₃(1-102); 4.11 molecules per nm²", "what_changes": "the tail", "about": "These values are gathered from the members' own records, and the series may have further members that aren't given here. A pair of members is compared in the methods that have both. The methods disagree on it if two put it in opposite orders, each by more than any stated margin, and it's otherwise too close to tell if one is within that margin. Signs are counted likewise. A percentage is null where the mean size is within the margin. Agreement between methods doesn't show that they're right.", "quantities": [{"quantity": "the energy of the equation, per molecule, in eV", "methods_and_checks": ["Plane-wave PAW DFT in VASP 6.6.1, at 0 K with no vibrations. rev-vdW-DF2 relaxed the structures, and r²SCAN+rVV10, optB88-vdW and BEEF-vdW are single points on those. These calculations missed our marks against measured monolayers, as their changes of work function are off by 69 to 87%, mostly too negative, and their energies are unchecked. A second, harder search of 55 random layers found a packing over 0.1 eV lower for 3 of them, by up to 0.3 eV (16%). It moved their changes of work function, which depend strongly on the packing, by about 0.14 eV (12%) on average, and by up to 1.6 eV."], "members": [{"member": "R = butyl", "rev-vdW-DF2": -4.23, "r²SCAN+rVV10": -4.59, "optB88-vdW": -4.51, "BEEF-vdW": -3.66}, {"member": "R = phenyl", "note": "Protons moved as it relaxed. In each cell the molecules have given 3 to the face, where by the equation they give 2. The values are of the relaxed structure.", "rev-vdW-DF2": -4.35, "r²SCAN+rVV10": -4.71, "optB88-vdW": -4.66, "BEEF-vdW": -3.72}, {"member": "R = octyl", "rev-vdW-DF2": -4.56, "r²SCAN+rVV10": -4.95, "optB88-vdW": -4.99, "BEEF-vdW": -3.89}, {"member": "R = dodecyl", "rev-vdW-DF2": -4.91, "r²SCAN+rVV10": -5.31, "optB88-vdW": -5.49, "BEEF-vdW": -4.14}, {"member": "R = octadecyl", "rev-vdW-DF2": -5.46, "r²SCAN+rVV10": -5.87, "optB88-vdW": -6.24, "BEEF-vdW": -4.52}], "agreement": {"margin": 0.1, "all methods": {"on_each_member's_sign": {"agree": 5, "disagree": 0}, "on_each_pair's_order": {"agree": 9, "disagree": 0, "too_close_to_tell": 1}}, "r²SCAN+rVV10 against rev-vdW-DF2": {"on_each_member's_sign": {"agree": 5, "disagree": 0}, "on_each_pair's_order": {"agree": 10, "disagree": 0}, "mean_difference": -0.384, "mean_absolute_difference_as_percent_of_the_mean_size": 8.2, "mean_absolute_difference_in_changes_between_members_as_percent_of_their_mean_size": 4.6}, "optB88-vdW against rev-vdW-DF2": {"on_each_member's_sign": {"agree": 5, "disagree": 0}, "on_each_pair's_order": {"agree": 10, "disagree": 0}, "mean_difference": -0.476, "mean_absolute_difference_as_percent_of_the_mean_size": 10.1, "mean_absolute_difference_in_changes_between_members_as_percent_of_their_mean_size": 42.1}, "BEEF-vdW against rev-vdW-DF2": {"on_each_member's_sign": {"agree": 5, "disagree": 0}, "on_each_pair's_order": {"agree": 9, "disagree": 0, "too_close_to_tell": 1}, "mean_difference": 0.716, "mean_absolute_difference_as_percent_of_the_mean_size": 15.2, "mean_absolute_difference_in_changes_between_members_as_percent_of_their_mean_size": 29.1}}}, {"quantity": "the change of work function, in eV", "methods_and_checks": ["Plane-wave PAW DFT in VASP 6.6.1, at 0 K with no vibrations. rev-vdW-DF2 relaxed the structures, and r²SCAN+rVV10, optB88-vdW and BEEF-vdW are single points on those. These calculations missed our marks against measured monolayers, as their changes of work function are off by 69 to 87%, mostly too negative, and their energies are unchecked. A second, harder search of 55 random layers found a packing over 0.1 eV lower for 3 of them, by up to 0.3 eV (16%). It moved their changes of work function, which depend strongly on the packing, by about 0.14 eV (12%) on average, and by up to 1.6 eV."], "members": [{"member": "R = butyl", "rev-vdW-DF2": -1.19, "r²SCAN+rVV10": -1.14, "optB88-vdW": -1.19, "BEEF-vdW": -1.11}, {"member": "R = phenyl", "note": "Protons moved as it relaxed. In each cell the molecules have given 3 to the face, where by the equation they give 2. The values are of the relaxed structure.", "rev-vdW-DF2": -0.78, "r²SCAN+rVV10": -0.71, "optB88-vdW": -0.78, "BEEF-vdW": -0.65}, {"member": "R = octyl", "rev-vdW-DF2": -1.17, "r²SCAN+rVV10": -1.12, "optB88-vdW": -1.17, "BEEF-vdW": -1.09}, {"member": "R = dodecyl", "rev-vdW-DF2": -1.14, "r²SCAN+rVV10": -1.08, "optB88-vdW": -1.14, "BEEF-vdW": -1.05}, {"member": "R = octadecyl", "rev-vdW-DF2": -1.15, "r²SCAN+rVV10": -1.1, "optB88-vdW": -1.15, "BEEF-vdW": -1.07}], "agreement": {"margin": 0.3, "all methods": {"on_each_member's_sign": {"agree": 5, "disagree": 0}, "on_each_pair's_order": {"agree": 4, "disagree": 0, "too_close_to_tell": 6}}, "r²SCAN+rVV10 against rev-vdW-DF2": {"on_each_member's_sign": {"agree": 5, "disagree": 0}, "on_each_pair's_order": {"agree": 4, "disagree": 0, "too_close_to_tell": 6}, "mean_difference": 0.056, "mean_absolute_difference_as_percent_of_the_mean_size": 5.2, "mean_absolute_difference_in_changes_between_members_as_percent_of_their_mean_size": null}, "optB88-vdW against rev-vdW-DF2": {"on_each_member's_sign": {"agree": 5, "disagree": 0}, "on_each_pair's_order": {"agree": 4, "disagree": 0, "too_close_to_tell": 6}, "mean_difference": 0.0, "mean_absolute_difference_as_percent_of_the_mean_size": 0.0, "mean_absolute_difference_in_changes_between_members_as_percent_of_their_mean_size": null}, "BEEF-vdW against rev-vdW-DF2": {"on_each_member's_sign": {"agree": 5, "disagree": 0}, "on_each_pair's_order": {"agree": 4, "disagree": 0, "too_close_to_tell": 6}, "mean_difference": 0.092, "mean_absolute_difference_as_percent_of_the_mean_size": 8.5, "mean_absolute_difference_in_changes_between_members_as_percent_of_their_mean_size": null}}}]}